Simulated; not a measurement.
{"formula": "Ba3LaInSe6", "space_group": "R-3c", "property": "effective masses", "method": {"name": "r²SCAN+rVV10 without spin–orbit coupling or phonons, as the bare bands' conductivity masses, averaged over each edge's carriers at 300 K", "program": "The DFT code and BoltzTraP2 26.3.1", "known_error": "In our tests against HSE06 with spin–orbit coupling, r²SCAN's mean masses were 8% off for the electrons of 12 semiconductors and 13% off for the holes of nine, which were mostly too light."}, "notes": ["A carrier's mass is the harmonic mean over directions.", "The distance to the next band is the least at one k-point, among the states within 0.1 eV of the edge.", "Spin–orbit coupling on its heavy atoms can change the masses markedly.", "Coordinates of k are in the reciprocal axes of the conventional cell.", "The remaining notes are on the crystal's structure and ground state.", "The gap in r²SCAN+rVV10 is typically 20 to 30% too narrow, by our tests."], "values": {"electron_mass_mₑ": 0.38, "electron_masses_by_direction_mₑ": {"in the ab plane": 0.42, "along c": 0.32}, "electron_density_of_states_mass_mₑ": 0.36, "effective_density_of_conduction_states_at_300_K_per_cm3": 5.4e+18, "conduction_bottom_at": "Γ", "distance_to_the_next_conduction_band_eV": 0.59, "hole_mass_mₑ": 1.7, "hole_masses_by_direction_mₑ": {"in the ab plane": 1.5, "along c": 2.5}, "hole_density_of_states_mass_mₑ": 4.1, "effective_density_of_valence_states_at_300_K_per_cm3": 2.1e+20, "valence_top_at": "zone-boundary point k = (0.5, 0.5, 0)", "distance_to_the_next_valence_band_eV": 0.0}, "structure": {"cell": {"a": 12.593, "c": 14.663}, "sites": [["Ba", "18e", 0.3829, 0, 0.25], ["La", "6a", 0, 0, 0.25], ["In", "6b", 0, 0, 0], ["Se", "36f", 0.0302, 0.1902, 0.3872]], "relaxed_in": "r²SCAN+rVV10", "starting_structure": "a guess, made by putting other elements into another crystal's structure, and relaxing or resizing it with learned potentials"}, "ground_state": {"method": "r²SCAN+rVV10", "program": "dft", "energy_above_hull_meV_per_atom": 0, "magnetic_order": "none"}, "run_times": {"this_property": ["r²SCAN+rVV10 single point with band energies, 6 runs (22 atoms, 3×3×3 k-mesh): from 12 s (bands at 16 k-points) to 1.8 min (bands at 320 k-points) on 16 vCPUs (AMD EPYC), summing to 6.3 min.", "BoltzTraP2, band interpolation and Boltzmann transport (22 atoms, 10 bands, 518 irreducible k-points): 9 s on 4 vCPUs (AMD EPYC).", "Together these used 1.7 vCPU-hours."]}}